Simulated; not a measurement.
{"series": "Core-level shifts of Mo in bulk 2H-WSe₂", "what_changes": "its site, its partner and the charge", "about": "These values are gathered from the members' own records, and the series may have further members that aren't given here. A pair of members is compared in the methods that have both. The methods disagree on it if two put it in opposite orders, each by more than any stated margin, and it's otherwise too close to tell if one is within that margin. Signs are counted likewise. A percentage is null where the mean size is within the margin. Agreement between methods doesn't show that they're right.", "quantities": [{"quantity": "its Mo 3d shift, against the line of Mo_W(0) in the same crystal, in eV", "methods_and_checks": ["Each is a ΔSCF shift in VASP, with a whole core hole, on r²SCAN's structure in a cell of 120 sites, and is positive for a higher binding energy. A small v is a vacancy. This method missed its lab check: r²SCAN's shifts of hosts' atoms were a mean 56% off those measured for the same bonds at surfaces, at interfaces and in films, mostly too large at charged defects and too small at neutral ones, and its shifts of guests were 89% off. That of Si–H in silicon had the wrong sign, and no metal's line was checked. In our test on one pair of gas molecules, the frozen core of this PAW file for Mo made the Mo 3d shift 7% larger than all-electron ΔSCF's in PySCF."], "members": [{"member": "Cl_Se–Mo_W(+1)", "note": "The Mo has 1 Cl at 2.47 Å and 5 Se at 2.52 to 2.53 Å.", "r²SCAN": 0.61, "HSE06": 0.62, "PBEsol": 0.59}, {"member": "Mo_W–H_i(+1)", "note": "The Mo has 6 Se at 2.52 to 2.53 Å.", "r²SCAN": 0.35, "HSE06": 0.36, "PBEsol": 0.33}, {"member": "Mo_W–P_Se(-1)", "note": "The Mo has 1 P at 2.44 Å and 5 Se at 2.52 to 2.53 Å.", "r²SCAN": -0.58, "HSE06": -0.6, "PBEsol": -0.56}, {"member": "Mo_W–v_Se(0)", "note": "The Mo has 5 Se at 2.49 to 2.53 Å and 2 W at 3.09 Å.", "r²SCAN": 0.0, "HSE06": 0.02, "PBEsol": -0.01}], "agreement": {"margin": 0.1, "all methods": {"on_each_member's_sign": {"agree": 3, "disagree": 0, "too_close_to_tell": 1}, "on_each_pair's_order": {"agree": 6, "disagree": 0}}, "HSE06 against r²SCAN": {"on_each_member's_sign": {"agree": 3, "disagree": 0, "too_close_to_tell": 1}, "on_each_pair's_order": {"agree": 6, "disagree": 0}, "mean_difference": 0.005, "mean_absolute_difference_as_percent_of_the_mean_size": 3.9, "mean_absolute_difference_in_changes_between_members_as_percent_of_their_mean_size": 3.1}, "PBEsol against r²SCAN": {"on_each_member's_sign": {"agree": 3, "disagree": 0, "too_close_to_tell": 1}, "on_each_pair's_order": {"agree": 6, "disagree": 0}, "mean_difference": -0.0075, "mean_absolute_difference_as_percent_of_the_mean_size": 4.5, "mean_absolute_difference_in_changes_between_members_as_percent_of_their_mean_size": 3.3}}}]}